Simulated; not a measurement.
{"series": "added X (5.2 per nm², or 1/2 for each (1×1) cell of the unreconstructed face), on bare cubic TaN(100)", "what_changes": "the halogen X", "about": "These values are gathered from the members' own records, and the series may have further members that aren't given here. A pair of members is compared in the methods that have both. The methods disagree on it if two put it in opposite orders, each by more than any stated margin, and it's otherwise too close to tell if one is within that margin. Signs are counted likewise. A percentage is null where the mean size is within the margin. Agreement between methods doesn't show that they're right.", "quantities": [{"quantity": "the mean energy of 1/2 X₂(g) → X(surface), in eV", "methods_and_checks": ["r²SCAN+rVV10, on the lowest structures that a search on learned potentials and DFT's relaxations found. A mean or a change counts from the starting surface. RPBE and rev-vdW-DF2 are single points on the r²SCAN+rVV10 structures and lattice, and of those only rev-vdW-DF2 has dispersion. The cell keeps the untreated lattice, so a modified layer can be strained. Energies have no zero-point, thermal or spin–orbit terms, and none is a barrier. These values haven't been checked against measurements. "], "members": [{"member": "F", "note": "The added atoms lie on the surface, and break none of its back bonds. Its own record lists a doubt.", "r²SCAN+rVV10": -4.87, "RPBE": -4.26, "rev-vdW-DF2": -4.53}, {"member": "Cl", "note": "The added atoms lie on the surface, and break none of its back bonds. Its own record lists a doubt.", "r²SCAN+rVV10": -3.01, "RPBE": -2.32, "rev-vdW-DF2": -2.69}], "agreement": {"margin": 0.03, "all methods": {"on_each_member's_sign": {"agree": 2, "disagree": 0}, "on_each_pair's_order": {"agree": 1, "disagree": 0}}, "RPBE against r²SCAN+rVV10": {"on_each_member's_sign": {"agree": 2, "disagree": 0}, "on_each_pair's_order": {"agree": 1, "disagree": 0}, "mean_difference": 0.65, "mean_absolute_difference_as_percent_of_the_mean_size": 16.5, "mean_absolute_difference_in_changes_between_members_as_percent_of_their_mean_size": 4.3}, "rev-vdW-DF2 against r²SCAN+rVV10": {"on_each_member's_sign": {"agree": 2, "disagree": 0}, "on_each_pair's_order": {"agree": 1, "disagree": 0}, "mean_difference": 0.33, "mean_absolute_difference_as_percent_of_the_mean_size": 8.4, "mean_absolute_difference_in_changes_between_members_as_percent_of_their_mean_size": 1.1}}}, {"quantity": "the change of the work function, in eV", "methods_and_checks": ["r²SCAN+rVV10, on the lowest structures that a search on learned potentials and DFT's relaxations found. A mean or a change counts from the starting surface. RPBE and rev-vdW-DF2 are single points on the r²SCAN+rVV10 structures and lattice, and of those only rev-vdW-DF2 has dispersion. The cell keeps the untreated lattice, so a modified layer can be strained. Energies have no zero-point, thermal or spin–orbit terms, and none is a barrier. These values haven't been checked against measurements. "], "members": [{"member": "F", "note": "Its own record lists a doubt.", "r²SCAN+rVV10": 2.34, "RPBE": 2.28, "rev-vdW-DF2": 2.14}, {"member": "Cl", "note": "Its own record lists a doubt.", "r²SCAN+rVV10": 2.59, "RPBE": 2.55, "rev-vdW-DF2": 2.3}], "agreement": {"margin": 0.03, "all methods": {"on_each_member's_sign": {"agree": 2, "disagree": 0}, "on_each_pair's_order": {"agree": 1, "disagree": 0}}, "RPBE against r²SCAN+rVV10": {"on_each_member's_sign": {"agree": 2, "disagree": 0}, "on_each_pair's_order": {"agree": 1, "disagree": 0}, "mean_difference": -0.05, "mean_absolute_difference_as_percent_of_the_mean_size": 2.0, "mean_absolute_difference_in_changes_between_members_as_percent_of_their_mean_size": 8.0}, "rev-vdW-DF2 against r²SCAN+rVV10": {"on_each_member's_sign": {"agree": 2, "disagree": 0}, "on_each_pair's_order": {"agree": 1, "disagree": 0}, "mean_difference": -0.245, "mean_absolute_difference_as_percent_of_the_mean_size": 9.9, "mean_absolute_difference_in_changes_between_members_as_percent_of_their_mean_size": 36.0}}}, {"quantity": "the energy to take off TaX(g), in eV", "methods_and_checks": ["r²SCAN+rVV10. Each value is one local removal from the lowest structure that a search found, with ligands from within 5 Å. What stays behind was only relaxed, so a value is an upper bound, and can jump by several eV between members with the atom that was within reach and how well its hole heals. All the methods share those structures, so their agreement doesn't make such a jump a trend in etching. None has been checked against a measurement. RPBE and rev-vdW-DF2 are single points on the r²SCAN+rVV10 structures and lattice, and of those only rev-vdW-DF2 has dispersion. The cell keeps the untreated lattice, so a modified layer can be strained. Energies have no zero-point, thermal or spin–orbit terms, and none is a barrier."], "members": [{"member": "F", "note": "Bonds cut: 5 Ta–N. It had 1 of its 1 ligand already. Its own record lists a doubt.", "r²SCAN+rVV10": 8.16, "RPBE": 6.58, "rev-vdW-DF2": 7.96}, {"member": "Cl", "note": "Bonds cut: 5 Ta–N. It had 1 of its 1 ligand already. Its own record lists a doubt.", "r²SCAN+rVV10": 8.38, "RPBE": 6.79, "rev-vdW-DF2": 8.51}], "agreement": {"margin": 0.03, "all methods": {"on_each_member's_sign": {"agree": 2, "disagree": 0}, "on_each_pair's_order": {"agree": 1, "disagree": 0}}, "RPBE against r²SCAN+rVV10": {"on_each_member's_sign": {"agree": 2, "disagree": 0}, "on_each_pair's_order": {"agree": 1, "disagree": 0}, "mean_difference": -1.59, "mean_absolute_difference_as_percent_of_the_mean_size": 19.2, "mean_absolute_difference_in_changes_between_members_as_percent_of_their_mean_size": 4.5}, "rev-vdW-DF2 against r²SCAN+rVV10": {"on_each_member's_sign": {"agree": 2, "disagree": 0}, "on_each_pair's_order": {"agree": 1, "disagree": 0}, "mean_difference": -0.035, "mean_absolute_difference_as_percent_of_the_mean_size": 2.0, "mean_absolute_difference_in_changes_between_members_as_percent_of_their_mean_size": 150.0}}}]}